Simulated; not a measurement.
{"property": "how strain changes a point defect's energies", "host": "wurtzite AlN", "formula": "AlN", "defect": "Mg on a site of Al paired with a vacancy of N", "symbol": "Mg_Al–v_N", "method": "Plane-wave PAW DFT, in a supercell of 300 sites with one k-point at Γ, Gaussian smearing of 0.01 eV and no symmetry, at 0 K and without vibrations, dispersion or spin–orbit coupling. Each charge starts from its own lowest site, structure and spin, which a search of many sites, rebonded shapes and random moves had found in r²SCAN and HSE06, without strain and with an older build. HSE06 relaxed the atoms to 0.005 eV/Å without strain, and to 0.01 at each strain of the series. DD-r²SCAN and r²SCAN each moved the atoms again, without strain. Each method has its own lattice and elastic constants, and its cutoff's middle is 510 eV in HSE06, 570 eV in DD-r²SCAN and 570 eV in r²SCAN. DD-r²SCAN is a dielectric-dependent global hybrid on r²SCAN, whose 23.6% of exact exchange is the inverse of r²SCAN's optical permittivity. G₀W₀ gives only the slope of the host's gap, on r²SCAN's orbitals and lattice and among 6×6×2 k-points, and warned that its gap or screening isn't converged. Each relaxed cell was searched for lower electronic states, with an open shell's net spin held. A strained one starts from the unstrained structure and magnetic order, so another form may come lower under strain. Dipoles come from the stress less the perfect supercell's, averaged over the defect's own symmetry. Charged formation energies have Kumagai and Oba's correction, with r²SCAN's static permittivity and its slope in the strain. Their dipoles take the band edge's own slope, in place of the program's estimated offset.", "known_error": "Against measurements, and as a share of their mean size, HSE06 missed the volumes of 12 dopants in Si, Ge, GaAs and diamond by 20% on average, the pressure shifts of 16 levels in Si, Ge, GaAs and InP by 19%, and the traceless dipoles of 6 defects in Si and diamond by 26%, with every clear sign right. Most of those levels' shifts are largely the band's own. No other host was checked, and so no oxide or nitride.", "definitions": "Strain and stress are positive in tension. The conventional cell's a lies along x and its b in the plane of x and y, and tensors are listed as xx, yy, zz, yz, xz and xy. The elastic dipole is minus the formation energy's slope in the strain, with the atoms' chemical potentials fixed. The relaxation volume is that energy's slope in the pressure, where 1 Å³ is 6.24 meV/GPa. It's the crystal's change of volume at a fixed number of sites. An atom's listed neighbours are only its nearest, and may leave out bonds that are over about a tenth longer. So these volumes and the series leave out the new site that a vacancy's atom may take elsewhere, which its formation volume and enthalpy would include. A charged defect's values depend on where its electrons go, and have the Fermi level tied to the valence band's top unless they name the conduction band. Where a strain splits either edge, dipoles and slopes take its mean, while the series takes the highest valence state and the lowest conduction one. Under biaxial strain the crystal is a film on the named plane with a free face, and under uniaxial stress a bar along the named direction with free sides, both by linear elasticity. Slopes are for the printed orientation under each equivalent plane or direction. The series takes at each sign the one that lowers the energy most, as if the defect could turn. Each charge is oriented and turned by itself, so the difference of two charges' printed slopes needn't be a level's. The values hold only for the printed form and its copies under the host's symmetry. Any form on an unlike site or along an unlike bond (basal instead of along c, or the reverse) wasn't strained, though it can lie close in energy and have slopes of the other sign.", "notes": ["By the search it can also take the charge -2 and -1, at which it wasn't strained."], "host_crystal": {"space_group": "P6_3mc", "a_b_c_Å": {"HSE06": [3.105, 3.105, 4.968], "DD-r²SCAN": [3.094, 3.094, 4.951], "r²SCAN": [3.107, 3.107, 4.979]}, "volume_per_atom_Å3": {"HSE06": 10.37, "DD-r²SCAN": 10.26, "r²SCAN": 10.41}, "bulk_modulus_GPa": {"HSE06": 212, "DD-r²SCAN": 220, "r²SCAN": 210}, "elastic_constants_in_HSE06_GPa": {"C11": 406, "C12": 140, "C13": 110, "C33": 381, "C44": 123, "C66": 133}, "band_gap_eV": {"HSE06": 5.62, "DD-r²SCAN": 6.79, "r²SCAN": 4.91}, "gap_under_pressure_meV_per_GPa": {"HSE06": 43.7, "DD-r²SCAN": 43.8, "r²SCAN": 42.1, "G₀W₀": 47.5}, "dipole_to_add_per_unit_charge_for_the_conduction_band_in_HSE06_eV": [12.2, 12.2, 4.4, 0.0, 0.0, 0.0]}, "states": [{"charge": 2, "net_spin_μB": 0, "structure_in_HSE06": {"point_group_within_0.1_Å": "m", "in_words": "One Mg has 3 N at 1.95 to 1.98 Å, and lies 0.24 Å from a site of Al, which in the perfect crystal has 4 neighbours at a mean 1.89 Å. A site of N, which in the perfect crystal has 4 neighbours at a mean 1.89 Å, is empty, with 1 Mg at 2.13 Å, 2 Al at 2.34 Å and 1 Al at 2.62 Å from its middle. The host's other largest moves are Al by 0.72 Å, Al by 0.46 Å and Al by 0.46 Å.", "nearest_atoms_Å": ["Mg -0.88 0.51 0.32", "N -0.66 2.31 -0.37", "N -2.33 -0.59 -0.37", "N -0.65 0.37 2.28", "Al 0.87 -2.73 0.42", "Al 2.80 0.61 0.42", "Al 0.87 -0.50 -2.94"]}, "Bader_charges_and_volumes_in_HSE06": "Mg +1.66 e and 6.3 Å³; the perfect host's Al +2.48 e and 3.7 Å³; the perfect host's N -2.48 e and 17.0 Å³", "elastic_dipole_eV": {"HSE06": [9.6, 10.9, 22.5, -0.6, 1.0, 1.1], "DD-r²SCAN": [9.8, 11.2, 22.7, -0.6, 1.0, 1.1], "r²SCAN": [9.6, 10.9, 22.6, -0.6, 1.0, 1.1]}, "relaxation_volume_Å3": {"HSE06": 11.2, "DD-r²SCAN": 11.0, "r²SCAN": 11.4}, "relaxation_volume_with_the_Fermi_level_at_the_conduction_band_Å3": {"HSE06": 25.2, "DD-r²SCAN": 25.0, "r²SCAN": 24.9}, "slopes_of_the_formation_energy": {"meV_per_%_of_biaxial_strain": {"(0 0 1)": {"HSE06": -75, "DD-r²SCAN": -81, "r²SCAN": -81}}, "meV_per_%_of_strain_under_uniaxial_stress": {"[1 0 0], [0 1 0]": {"HSE06": -18, "DD-r²SCAN": -20, "r²SCAN": -21}, "[1 1 0]": {"HSE06": -43, "DD-r²SCAN": -46, "r²SCAN": -46}}}}, {"charge": 1, "net_spin_μB": 1, "structure_in_HSE06": {"point_group_within_0.04_Å": "m", "in_words": "One Mg has 3 N at 1.98 to 2.01 Å, and lies on a site of Al, which in the perfect crystal has 4 neighbours at a mean 1.89 Å. A site of N, which in the perfect crystal has 4 neighbours at a mean 1.89 Å, is empty, with 1 Mg at 1.96 Å, 2 Al at 2.08 Å and 1 Al at 2.37 Å from its middle. The host's other largest moves are Al by 0.47 Å. The largest moments, in μB, are 0.19 on Al, 0.19 on Al and 0.12 on Mg.", "nearest_atoms_Å": ["Mg -0.81 0.47 0.30", "N -0.73 2.34 -0.34", "N -2.39 -0.54 -0.34", "N -0.72 0.42 2.31", "Al 0.81 -2.44 0.36", "Al 2.52 0.52 0.36", "Al 0.81 -0.47 -2.66"]}, "Bader_charges_and_volumes_in_HSE06": "Mg +1.65 e and 5.8 Å³", "elastic_dipole_eV": {"HSE06": [6.4, 6.9, 12.6, -0.4, 0.7, 0.4], "DD-r²SCAN": [6.7, 7.1, 12.7, -0.4, 0.7, 0.4], "r²SCAN": [6.3, 6.8, 12.7, -0.4, 0.6, 0.4]}, "relaxation_volume_Å3": {"HSE06": 6.7, "DD-r²SCAN": 6.6, "r²SCAN": 6.8}, "relaxation_volume_with_the_Fermi_level_at_the_conduction_band_Å3": {"HSE06": 13.7, "DD-r²SCAN": 13.6, "r²SCAN": 13.5}, "slopes_of_the_formation_energy": {"meV_per_%_of_biaxial_strain": {"(0 0 1)": {"HSE06": -60, "DD-r²SCAN": -66, "r²SCAN": -61}}, "meV_per_%_of_strain_under_uniaxial_stress": {"[1 0 0], [0 1 0]": {"HSE06": -18, "DD-r²SCAN": -21, "r²SCAN": -19}, "[1 1 0]": {"HSE06": -27, "DD-r²SCAN": -29, "r²SCAN": -28}}}}, {"charge": 0, "net_spin_μB": 0, "structure_in_HSE06": {"point_group_within_0.1_Å": "m", "in_words": "One Mg has 3 N at 2.00 to 2.03 Å, and lies on a site of Al, which in the perfect crystal has 4 neighbours at a mean 1.89 Å. A site of N, which in the perfect crystal has 4 neighbours at a mean 1.89 Å, is empty, with 1 Mg at 1.89 Å and 3 Al at 1.91 to 1.96 Å from its middle.", "nearest_atoms_Å": ["Mg -0.78 0.45 0.28", "Al 0.79 -2.27 0.30", "Al 2.36 0.45 0.30", "Al 0.79 -0.46 -2.24", "N -0.77 2.36 -0.32", "N -2.42 -0.52 -0.32", "N -0.76 0.44 2.31"]}, "elastic_dipole_eV": {"HSE06": [4.4, 4.1, 2.3, 0.1, -0.2, -0.3], "DD-r²SCAN": [4.7, 4.3, 2.3, 0.1, -0.2, -0.3], "r²SCAN": [4.5, 4.2, 2.2, 0.1, -0.2, -0.3]}, "relaxation_volume_Å3": {"HSE06": 2.7, "DD-r²SCAN": 2.7, "r²SCAN": 2.7}, "slopes_of_the_formation_energy": {"meV_per_%_of_biaxial_strain": {"(0 0 1)": {"HSE06": -72, "DD-r²SCAN": -77, "r²SCAN": -74}}, "meV_per_%_of_strain_under_uniaxial_stress": {"[1 0 0], [0 1 0]": {"HSE06": -28, "DD-r²SCAN": -30, "r²SCAN": -28}, "[1 1 0]": {"HSE06": -21, "DD-r²SCAN": -23, "r²SCAN": -22}}}}], "levels": [{"transition": "(+2/+1)", "above_the_valence_band_eV": {"HSE06": 1.23, "DD-r²SCAN": 1.62, "r²SCAN": 0.6}, "growth_of_its_distance_from_the_valence_band_meV_per_GPa": {"HSE06": -28, "DD-r²SCAN": -27, "r²SCAN": -29}, "growth_of_its_distance_from_the_conduction_band_meV_per_GPa": {"HSE06": 72, "DD-r²SCAN": 71, "r²SCAN": 71}}, {"transition": "(+1/0)", "above_the_valence_band_eV": {"HSE06": 1.42, "DD-r²SCAN": 1.97, "r²SCAN": 0.93}, "growth_of_its_distance_from_the_valence_band_meV_per_GPa": {"HSE06": -25, "DD-r²SCAN": -24, "r²SCAN": -26}, "growth_of_its_distance_from_the_conduction_band_meV_per_GPa": {"HSE06": 69, "DD-r²SCAN": 68, "r²SCAN": 68}}], "agreement_of_the_methods": "Each of the defect's volumes and slopes has 3 methods. Of the 18 that aren't close to zero, they agree on every sign, and their range is a median 5% of the largest size. They agree on the order of the charges' volumes.", "series_in_HSE06": {"hydrostatic_pressure": {"volume_change_%": [-1.5, 0.0, 1.5], "pressure_GPa": [3.27, 0.0, -3.08], "band_gap_eV": [5.761, 5.623, 5.485], "charge_+2": {"change_in_formation_energy_meV": [221, 0, -224], "the_same_at_the_conduction_band_meV": [498, 0, -499], "mean_distance_from_Mg_to_its_3_nearest_N_Å": [1.951, 1.959, 1.968], "mean_distance_from_an_empty_site_of_N_to_its_neighbours_Å": [2.333, 2.358, 2.382]}, "charge_+1": {"change_in_formation_energy_meV": [130, 0, -138], "the_same_at_the_conduction_band_meV": [269, 0, -275], "mean_distance_from_Mg_to_its_3_nearest_N_Å": [1.981, 1.991, 2.0], "mean_distance_from_an_empty_site_of_N_to_its_neighbours_Å": [2.099, 2.122, 2.145]}, "charge_0": {"change_in_formation_energy_meV": [48, 0, -58], "mean_distance_from_Mg_to_its_3_nearest_N_Å": [2.001, 2.012, 2.022], "mean_distance_from_an_empty_site_of_N_to_its_neighbours_Å": [1.895, 1.914, 1.935]}, "(+2/+1)_above_the_valence_band_eV": [1.137, 1.227, 1.314], "(+1/0)_above_the_valence_band_eV": [1.341, 1.423, 1.504]}, "biaxial_strain_on_(0 0 1)": {"strain_%": [-2.0, -1.0, 0.0, 1.0, 2.0], "stress_GPa": [-10.51, -5.05, 0.0, 4.65, 8.92], "volume_change_per_unit_strain": 1.42, "band_gap_eV": [6.014, 5.84, 5.623, 5.405, 5.189], "rise_of_the_valence_top_beyond_its_mean_slope_meV": [28, -2, 0, -4, -15], "charge_+2": {"change_in_formation_energy_meV": [145, 55, 0, -95, -227], "the_same_at_the_conduction_band_meV": [928, 490, 0, -530, -1095], "mean_distance_from_Mg_to_its_3_nearest_N_Å": [1.942, 1.95, 1.959, 1.969, 1.978], "mean_distance_from_an_empty_site_of_N_to_its_neighbours_Å": [2.316, 2.337, 2.358, 2.378, 2.397]}, "charge_+1": {"change_in_formation_energy_meV": [93, 45, 0, -78, -189], "the_same_at_the_conduction_band_meV": [484, 262, 0, -296, -622], "mean_distance_from_Mg_to_its_3_nearest_N_Å": [1.97, 1.98, 1.991, 2.001, 2.013], "mean_distance_from_an_empty_site_of_N_to_its_neighbours_Å": [2.072, 2.097, 2.122, 2.148, 2.174]}, "charge_0": {"change_in_formation_energy_meV": [102, 62, 0, -82, -182], "mean_distance_from_Mg_to_its_3_nearest_N_Å": [1.991, 2.001, 2.012, 2.022, 2.033], "mean_distance_from_an_empty_site_of_N_to_its_neighbours_Å": [1.879, 1.897, 1.914, 1.933, 1.952]}, "(+2/+1)_above_the_valence_band_eV": [1.175, 1.217, 1.227, 1.244, 1.266], "(+1/0)_above_the_valence_band_eV": [1.433, 1.44, 1.423, 1.42, 1.43]}, "uniaxial_stress_along_[1 0 0]_unless_another_is_named": {"strain_%": [-1.0, 0.0, 1.0], "stress_GPa": [-3.53, 0.0, 3.35], "volume_change_per_unit_strain": 0.51, "band_gap_eV": [5.698, 5.623, 5.544], "charge_+2": {"direction": ["[1 0 0]", null, "[1 1 0]"], "change_in_formation_energy_meV": [11, 0, -51], "the_same_at_the_conduction_band_meV": [162, 0, -208], "mean_distance_from_Mg_to_its_3_nearest_N_Å": [1.957, 1.959, 1.964], "mean_distance_from_an_empty_site_of_N_to_its_neighbours_Å": [2.351, 2.358, 2.366]}, "charge_+1": {"direction": ["[1 0 0]", null, "[1 1 0]"], "change_in_formation_energy_meV": [13, 0, -34], "the_same_at_the_conduction_band_meV": [89, 0, -113], "mean_distance_from_Mg_to_its_3_nearest_N_Å": [1.988, 1.991, 1.996], "mean_distance_from_an_empty_site_of_N_to_its_neighbours_Å": [2.114, 2.122, 2.131]}, "charge_0": {"direction": ["[1 1 0]", null, "[1 0 0]"], "change_in_formation_energy_meV": [17, 0, -31], "mean_distance_from_Mg_to_its_3_nearest_N_Å": [2.007, 2.012, 2.015], "mean_distance_from_an_empty_site_of_N_to_its_neighbours_Å": [1.907, 1.914, 1.921]}, "(+2/+1)_above_the_valence_band_eV": [1.23, 1.227, 1.244], "(+1/0)_above_the_valence_band_eV": [1.427, 1.423, 1.427]}}, "run_times": ["HSE06 relaxation and search for lower states of the perfect supercell, in the DFT code (300 atoms): 30 s on one H100.", "HSE06 relaxation and search for lower states, in the DFT code, 3 runs (299 atoms): 29 to 31 s each on one H200.", "HSE06 relaxations and searches for lower states under strain of the perfect supercell, in the DFT code, 4 runs (300 atoms): 50 to 97 s each on one H200.", "HSE06 relaxations and searches for lower states under strain, in the DFT code, 3 runs (299 atoms): 162 to 182 s each on one H200.", "DD-r²SCAN relaxation and search for lower states of the perfect supercell, in the DFT code (300 atoms): 43 s on one H200.", "DD-r²SCAN relaxation and search for lower states, in the DFT code, 3 runs (299 atoms): 40 to 45 s each on one H200.", "r²SCAN relaxation and search for lower states of the perfect supercell, in the DFT code (300 atoms): 66 s on 16 vCPUs (AMD EPYC).", "r²SCAN relaxation and search for lower states, in the DFT code, 3 runs (299 atoms): 89 to 234 s each on 16 vCPUs (AMD EPYC, Intel Xeon)."]}